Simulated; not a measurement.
{"material": "Pm-3m TiRe(110) on Pn-3m Cu₂O(110)", "family": "metals on semiconductors and insulators", "design": {"substrate": "Cu2O", "film": "TiRe", "fit": 1}, "method": "One abrupt interface between two stoichiometric slabs in vacuum, at 0 K, with the film strained to the substrate. Indices are on the axes of each space group's standard setting. Each crystal was relaxed beforehand in r²SCAN+rVV10 in VASP. The learned potential PET-MAD ranked its faces and endings, and with D3 chose the arrangement, and but for magnetic metals and some other magnets set the film's thinning and inner displacements and each slab's far face, which DFT holds as they are. r²SCAN+rVV10 in our DFT code (PAW, 480 eV, dipole correction) relaxed up to 6 Å on each side of the interface, and the same atoms of each slab alone, for up to three pairs of endings. The values are those of the pair with the highest work of separation less the cost of its two cuts, which is the potential's less what the bare slabs gain in DFT. Band edges are those of the unstrained bulk crystals in HSE06, plus any spin–orbit shift from r²SCAN in VASP, lined up by the atoms' potentials in each slab's middle, and followed to the interface along any field there.", "check_against_measurements": {"summary": "The barriers were compared with published measurements on 249 pairs, whatever face was measured and with a pair's two barriers related by its measured gap, and were 0.45 eV off for electrons and 0.53 for holes (root mean square), with the largest misses on wide gaps. Their differences between two substrates under one metal beat predicting none, though for electrons only narrowly without the gaps of over 5 eV, but those between two metals on one substrate didn't: they were 0.44 eV off against 0.38, though 70% of those measured at 0.2 eV or more had the right sign. The works were compared with those of 62 pairs, mostly from liquid drops on ceramics or glass and then raised by 28% (the median by which the solid metals' calculated surface energies exceed their liquids' measured surface tensions), and were 0.76 J/m² too high on average, most of all on nitrides, SiC and diamond, and their differences were worse than predicting none (1.04 against 0.54 J/m²). The dipole is unchecked. Where two metals' barriers were calculated to differ by 0.65 eV or more, the measured difference was typically a third of that, so a ranking of metals is the calculation's, and may not hold in real contacts. The 25 electron barriers that were calculated at 0.6 eV or less, with 1.5 eV or more for holes, were 0.5 eV too low on average. About a fifth of the library was added after this comparison: most of its magnets, ordered alloys and semimetals, every crystal of over 24 atoms, and those with Pr, Nd or a noble gas. Eleven electron barriers with those metals, seven of them Cr's, were then 0.77 eV off, or 0.43 without Cr on BN, which was 2.2 eV too low. Three more were stopped unfinished.", "properties": {"electron barrier": {"bar": "missed, with an error in a change of substrate of 0.63 eV, against a bar of 0.40 and 1.31 for predicting no change", "least_change_taken_as_resolved": "0.65 eV"}, "hole barrier": {"bar": "missed, with an error in a change of substrate of 0.80 eV, against a bar of 0.40 and 1.71 for predicting no change", "least_change_taken_as_resolved": "0.8 eV"}}, "failed": {"a barrier's change between two metals on one substrate": "an error of 0.44 eV, against a bar of 0.40 and 0.38 for predicting no change", "work of separation": "an error in a change of 1.04 J/m², against a bar of 0.45 and 0.54 for predicting no change"}}, "known_limit": "Against measurements of liquid metals on crystals with a gap, this method's works of separation did worse than predicting no change. They are those of ideal, clean faces, and can be many times the measured ones, above all on diamond, SiC and nitrides.", "warnings": ["Nothing tests how far the two crystals would react in time, or whether this interface could be grown. Other faces, endings or oxygen contents can give very different values."], "caution": "Some of these results are doubtful; see the notes after them.", "substrate": {"formula": "Cu2O", "space_group": "Pn-3m", "lattice_lengths_A": [4.24, 4.24, 4.24], "face": "(110)", "cells_in_the_ending": 1, "outer_planes_before_relaxing": "Cu, Cu₂O₂ at 1.5 Å, Cu₂ at 3.0 Å (the cut goes through a plane of Cu₂, and leaves it partly filled, with Cu)", "on_the_relaxed_bare_face": "each element's outermost atom lies at a depth of 0.0 Å for Cu and 0.6 Å for O", "hse06_gap_eV": 1.95, "r2scan_rvv10_gap_without_spin_orbit_coupling_eV": 0.79, "spin_orbit_coupling_included": true, "bare_ionisation_energy_eV": 5.04, "bare_electron_affinity_eV": 3.09}, "film": {"formula": "TiRe", "space_group": "Pm-3m", "lattice_lengths_A": [3.097, 3.097, 3.097], "face": "(110)", "cells_in_the_ending": 1, "outer_planes_before_relaxing": "TiRe, TiRe at 2.2 Å", "on_the_relaxed_bare_face": "each element's outermost atom lies at a depth of 0.0 Å for Re and 0.0 Å for Ti", "note": "The lattice lengths are the unstrained crystal's, and the bare levels the strained film's.", "bare_work_function_eV": 4.93}, "fit": "2 cells of TiRe(110) on 1 of Cu₂O(110), with [1-10] along [001], in 25.4 Å² and 72 atoms; the film is strained by −3.2% and −3.2% in the plane and +3.6% along its normal", "values": {"electron_barrier_eV": 0.95, "hole_barrier_eV": 1.0, "work_of_separation_J_per_m2": 3.45, "shortest_distance_across_A": 2.01, "interface_dipole_eV": 0.89}, "standard_errors": {}, "definitions": {"electron_barrier_eV": "The substrate's conduction edge less the Fermi level.", "hole_barrier_eV": "The Fermi level less the substrate's valence edge.", "work_of_separation_J_per_m2": "The energy to part the interface into two relaxed slabs, with the film still strained.", "shortest_distance_across_A": "The shortest distance between an atom of the substrate and one of the film.", "interface_dipole_eV": "How far joining raises the film's levels against the substrate's, from where a common vacuum level puts them."}, "search": ["the learned potential PET-MAD, with D3's dispersion, relaxed 32 placings, and has a work of separation of 3.80 J/m² for this one", "Cu₂O ends, before relaxing and in one cell of its face, in Cu, Cu₂O₂ at 1.5 Å, Cu₂ at 3.0 Å (the cut goes through a plane of Cu₂, and leaves it partly filled, with Cu)", "TiRe ends, before relaxing and in one cell of its face, in TiRe, TiRe at 2.2 Å"], "other_endings": [], "bonding": "shortest distance across 2.01 Å (Ti–O, the film's atom first); contacts within 1.17 times their covalent radii and 0.7 Å of both atoms' shortest: Ti–O 7.9 per nm² at 2.01–2.02 Å, Re–O 3.9 per nm² at 2.18 Å, Ti–Cu 7.9 per nm² at 2.51–2.55 Å, Re–Cu 23.6 per nm² at 2.57–3.17 Å", "structure": {"cell_A": [[4.24, 0.0, 0.0], [0.0, 5.996, 0.0], [0.0, 0.0, 50.4]], "symbols": "Cu Cu Cu O O Cu Cu Cu Cu O O Cu Cu Cu Cu O O Cu Cu Cu Cu O O Cu Cu Cu Cu O O Cu Cu Cu Cu O O Cu Cu Cu Cu O O Cu Cu Cu Cu O O Cu Ti Re Ti Re Ti Re Ti Re Ti Re Ti Re Ti Re Ti Re Ti Re Ti Re Ti Re Ti Re", "substrate_atoms": 48, "positions_from_the_learned_potential_A": [[1.82, 3.0, 7.65], [3.36, 4.6, 8.47], [3.36, 1.41, 8.46], [0.05, 3.0, 8.31], [2.24, 0.0, 8.33], [1.14, 0.0, 9.78], [0.92, 3.0, 9.97], [3.24, 1.52, 11.32], [3.24, 4.49, 11.32], [0.05, 0.01, 11.28], [2.15, 3.0, 11.35], [1.06, 3.0, 12.8], [1.06, 0.0, 12.8], [3.18, 4.5, 14.3], [3.18, 1.5, 14.3], [0.0, 3.0, 14.3], [2.12, 0.0, 14.3], [1.06, 0.0, 15.8], [1.06, 3.0, 15.8], [3.18, 1.5, 17.3], [3.18, 4.5, 17.3], [0.0, 0.0, 17.3], [2.12, 3.0, 17.3], [1.06, 3.0, 18.8], [1.06, 0.0, 18.8], [3.18, 4.5, 20.3], [3.18, 1.5, 20.3], [0.0, 3.0, 20.3], [2.12, 0.0, 20.3], [1.06, 0.0, 21.8], [1.06, 3.0, 21.8], [3.18, 1.5, 23.3], [3.18, 4.5, 23.3], [0.0, 0.0, 23.3], [2.12, 3.0, 23.3], [1.06, 3.0, 24.8], [1.06, 0.0, 24.8], [3.4, 4.46, 26.16], [3.4, 1.53, 26.24], [0.27, 2.97, 26.49], [2.34, 0.04, 26.08], [0.98, 5.9, 27.31], [0.76, 2.41, 28.27], [2.85, 0.53, 29.33], [2.91, 3.63, 29.3], [3.73, 5.2, 28.2], [0.78, 2.0, 30.15], [0.84, 4.97, 29.53], [2.64, 3.5, 42.75], [0.51, 5.0, 42.66], [0.52, 3.51, 40.46], [2.64, 5.01, 40.53], [2.64, 3.51, 38.25], [0.52, 5.01, 38.24], [0.51, 3.51, 35.98], [2.64, 5.01, 35.99], [2.63, 3.51, 33.75], [0.51, 5.01, 33.74], [0.48, 3.49, 31.49], [2.59, 5.01, 31.49], [2.64, 0.51, 42.75], [0.51, 2.01, 42.66], [0.52, 0.51, 40.46], [2.64, 2.01, 40.53], [2.64, 0.51, 38.25], [0.52, 2.01, 38.24], [0.51, 0.52, 35.98], [2.63, 2.01, 35.98], [2.63, 0.51, 33.74], [0.5, 2.01, 33.68], [0.48, 0.52, 31.49], [2.58, 2.02, 31.48]], "relaxed_positions_A": [[1.82, 3.0, 7.65], [3.36, 4.6, 8.47], [3.36, 1.41, 8.46], [0.05, 3.0, 8.31], [2.24, 0.0, 8.33], [1.14, 0.0, 9.78], [0.92, 3.0, 9.97], [3.24, 1.52, 11.32], [3.24, 4.49, 11.32], [0.05, 0.01, 11.28], [2.15, 3.0, 11.35], [1.06, 3.0, 12.8], [1.06, 0.0, 12.8], [3.18, 4.5, 14.3], [3.18, 1.5, 14.3], [0.0, 3.0, 14.3], [2.12, 0.0, 14.3], [1.06, 0.0, 15.8], [1.06, 3.0, 15.8], [3.18, 1.5, 17.3], [3.18, 4.5, 17.3], [0.0, 0.0, 17.3], [2.12, 3.0, 17.3], [1.06, 3.0, 18.8], [1.06, 0.0, 18.8], [3.18, 4.5, 20.3], [3.18, 1.5, 20.3], [0.0, 3.0, 20.3], [2.12, 0.0, 20.3], [1.06, 0.0, 21.8], [1.06, 3.0, 21.8], [3.18, 1.5, 23.3], [3.18, 4.5, 23.3], [0.0, 0.0, 23.3], [2.12, 3.0, 23.3], [1.06, 3.0, 24.8], [1.06, 0.0, 24.8], [3.42, 4.46, 26.16], [3.42, 1.55, 26.27], [0.32, 2.97, 26.52], [2.39, 0.05, 26.03], [1.05, 5.89, 27.3], [0.77, 2.44, 28.32], [2.88, 0.49, 29.37], [2.94, 3.67, 29.31], [3.78, 5.23, 28.16], [0.83, 1.99, 30.19], [0.84, 4.97, 29.53], [2.62, 3.5, 42.79], [0.49, 5.0, 42.69], [0.5, 3.5, 40.49], [2.62, 5.0, 40.56], [2.62, 3.5, 38.28], [0.5, 5.0, 38.28], [0.5, 3.5, 36.02], [2.62, 5.0, 36.02], [2.62, 3.51, 33.77], [0.5, 5.0, 33.75], [0.46, 3.48, 31.51], [2.58, 5.0, 31.49], [2.62, 0.5, 42.79], [0.49, 2.0, 42.69], [0.5, 0.5, 40.49], [2.62, 2.0, 40.56], [2.62, 0.51, 38.28], [0.5, 2.0, 38.28], [0.5, 0.5, 36.02], [2.62, 2.0, 36.02], [2.62, 0.5, 33.77], [0.49, 2.0, 33.73], [0.45, 0.52, 31.51], [2.57, 2.01, 31.5]], "largest_force_eV_per_A": 0.061}, "notes_on_the_results": {"warnings": ["Cu₂O's bare levels, and so the dipole, are those of its partly filled plane, and may be far from a real surface's. So may the line-up, where the crystals hardly bond.", "The joined cell has rearranged, moving an atom of O in Cu₂O by 1.9 Å, and another search could end elsewhere.", "The crystals have begun to react or mix, and the values include that. These atoms have lost at least half of their shortest bonds to their own crystal, and are bonded to the other: 2 Cu of Cu₂O (from O to Re) and 1 O of Cu₂O (from Cu to Ti)."]}, "run_times": ["structure search with the learned potential PET-MAD and D3 (72 atoms): 155 s on 16 vCPUs (AMD EPYC).", "r²SCAN+rVV10 potentials and edges of a bulk crystal in our DFT code (6 atoms): 6 s on 16 vCPUs (AMD EPYC).", "HSE06 band edges of a bulk crystal in our DFT code (6 atoms): 9 s on 16 vCPUs (AMD EPYC).", "r²SCAN+rVV10 relaxation of a slab in our DFT code, 3 runs (24 to 72 atoms): 79 to 332 s each on 16 vCPUs (AMD EPYC, Intel Xeon).", "r²SCAN+rVV10 single point of a slab in our DFT code, 3 runs (24 to 72 atoms): 32 to 282 s each on 16 vCPUs (AMD EPYC, Intel Xeon)."]}